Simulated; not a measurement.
{"formula": "CmCrPo2O", "space_group": "C2/m", "property": "Bader charges", "method": {"name": "r²SCAN, with Bader's analysis of the density", "program": "our DFT code", "known_error": "In our tests on over 100 crystals, our DFT code's and VASP's mean charges of an element differed by 0.01 e in the median, and by about 0.3 e at most, in perchlorates, where our DFT code's match a calculation with all the electrons."}, "notes": ["Sites are numbered by element in the order of the structure's list, and are given only where an element's atoms differ by 0.05 e or more.", "A Bader charge is not an oxidation state: in a salt it's usually smaller, and in an alloy it also counts how the atoms share the space.", "Our own script averages the atoms' charges, and gives any maximum of the density on a bond between two like atoms of a non-metal or metalloid to those atoms.", "Electrons between the atoms, as in an electride, count as an atom's unless the density has a maximum there.", "The values leave out spin–orbit coupling.", "The remaining notes are on the crystal's structure and ground state.", "Nearly all the compounds of Cm and Po from which the hull is built are copies of like elements' compounds, so a missing competing phase is likelier than usual.", "r²SCAN can give a metal moments that are too large, or that the real one lacks, and can choose the wrong order."], "caution": "The crystal's structure or ground state is in some doubt; see the notes after the results.", "values": {"mean_charges_e": {"Cm": 1.86, "Cr": 1.01, "Po": -0.76, "O": -1.35}, "charges_of_unlike_sites_e": {"Cr1": 0.85, "Cr2": 1.18, "Po1": -0.83, "Po2": -0.68}, "mean_basin_volumes_Å3": {"Cm": 19.9, "Cr": 12.9, "Po": 37.2, "O": 12.8}}, "structure": {"cell": {"a": 12.149, "b": 4.069, "c": 9.745, "beta": 94.28}, "sites": [["Cm", "4i", 0.2098, 0, 0.3511], ["Cr", "2a", 0, 0, 0], ["Cr", "2d", 0, 0.5, 0.5], ["Po", "4i", 0.0605, 0, 0.7083], ["Po", "4i", 0.3499, 0, 0.9288], ["O", "4i", 0.336, 0, 0.5441]], "relaxed_in": "r²SCAN", "starting_structure": "a guess, made by putting other elements into another crystal's structure, with its cell estimated from like compounds, by learned potentials and a fit to DFT's volumes"}, "ground_state": {"method": "r²SCAN", "program": "our DFT code", "energy_above_hull_meV_per_atom": 108, "magnetic_order": "antiferromagnetic", "kind_of_order_is_decided_in_this_method": false}, "notes_on_the_results": {"notes": ["The remaining notes are on the crystal's structure and ground state.", "The magnetic order is undecided, since the lowest states are too close to rank with confidence."]}, "run_times": {"this_property": ["Our DFT code, r²SCAN single point with Bader charges (20 atoms, 192 k-points, spin-polarised): 2.4 min on 16 vCPUs (Intel Xeon)."]}}